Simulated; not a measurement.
{"series": "Pairs of N on a site of C with a defect on a site of C in 4H-SiC, at the charge -1", "what_changes": "the partner", "about": "These values are gathered from the members' own records, and the series may have further members that aren't given here. A pair of members is compared in the methods that have both. The methods disagree on it if two put it in opposite orders, each by more than any stated margin, and it's otherwise too close to tell if one is within that margin. Signs are counted likewise. A percentage is null where the mean size is within the margin. Agreement between methods doesn't show that they're right.", "quantities": [{"quantity": "the relaxation volume with the Fermi level tied to the valence band's edge, in Å³", "methods_and_checks": ["Plane-wave PAW DFT, from supercells' stresses, with each method on its own lattice. Against measurements, and as a share of their mean size, HSE06 missed the volumes of 12 dopants in Si, Ge, GaAs and diamond by 20% on average, the pressure shifts of 16 levels in Si, Ge, GaAs and InP by 19%, and the traceless dipoles of 6 defects in Si and diamond by 26%, with every clear sign right. Most of those levels' shifts are largely the band's own. No other host was checked, and so no oxide or nitride."], "members": [{"member": "F on a site of C", "HSE06": 6.0, "DD-r²SCAN": 6.1, "r²SCAN": 6.3}, {"member": "O on a site of C", "HSE06": 4.7, "DD-r²SCAN": 4.9, "r²SCAN": 5.0}, {"member": "a vacancy of C", "HSE06": -1.8, "DD-r²SCAN": -1.4, "r²SCAN": -1.4}], "agreement": {"margin": 0.7, "all methods": {"on_each_member's_sign": {"agree": 3, "disagree": 0}, "on_each_pair's_order": {"agree": 3, "disagree": 0}}, "DD-r²SCAN against HSE06": {"on_each_member's_sign": {"agree": 3, "disagree": 0}, "on_each_pair's_order": {"agree": 3, "disagree": 0}, "mean_difference": 0.233, "mean_absolute_difference_as_percent_of_the_mean_size": 5.6, "mean_absolute_difference_in_changes_between_members_as_percent_of_their_mean_size": 3.8}, "r²SCAN against HSE06": {"on_each_member's_sign": {"agree": 3, "disagree": 0}, "on_each_pair's_order": {"agree": 3, "disagree": 0}, "mean_difference": 0.333, "mean_absolute_difference_as_percent_of_the_mean_size": 8.0, "mean_absolute_difference_in_changes_between_members_as_percent_of_their_mean_size": 1.3}}}]}